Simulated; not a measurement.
{"film": "amorphous Ga–Zn oxide (Ga:Zn = 1:1)", "defect": "one H in an oxygen vacancy", "series": "Single H atoms in oxygen vacancies in amorphous Ga–Zn oxide (Ga:Zn = 1:1), from site to site", "method": "Plane-wave PAW DFT in our DFT code, at the one k-point (¼, ¼, ¼) and at the film's own fixed lattice. r²SCAN found the structures, with the middle of a smooth cutoff at 330 eV in the searches and then at 540 eV. HSE06, DD-PBE0 and HISS are single points at those structures, at 510 eV. DD-PBE0 has 1/ε∞ = 0.306 of exact exchange, by the film's calculated ε∞, and HISS is a double range-separated hybrid. An even number of electrons was relaxed without spin, and then tested for a lower magnetic state in r²SCAN, but in the hybrids only at saddles with a narrow gap. \"HSE06, relaxed\" is no single point, but has each structure converged again in HSE06. At each charge DFT relaxed starting structures about the site, and for a full shell that stayed there a learned potential proposed more. The lowest form at the site was taken, which needn't be the lowest in the cell. Where hops were searched, it then settled, step by step, into any lower minimum that it reaches with its electrons kept, either over less than 0.2 eV or, if that minimum is no hop away, by a way no higher than its lowest hop. Values are for the settled form unless they say otherwise. Only forms with the H on metal were searched, and a hydroxyl beside trapped electrons may lie lower. Further electrons count as the defect's if a metal within 4.2 Å of the H has a good share of them, so their trap may be a new bond beside it. Some starts at −1 moved metals or an O by 1 to 3 Å to make room for one, and how fast such a form arises is unknown. The learned potential followed up only the first round of those starts, and only where that gave a new or lower form. A hop moves an O or H by over 1.5 Å to another site, or changes what an H is bonded to. It keeps any trapped electrons at every minimum and saddle on its way, and in r²SCAN has a barrier back of at least 0.15 eV. Its barrier is r²SCAN's highest saddle over the start, with no zero-point energy or correction for images. Where it has several, those within 0.1 eV of that one were tested too, and some lower ones, as where its prefactor is large. Its rate adds the waiting time over any of them that lengthens the wait by a quarter or more in some method. An untested one may still be the slowest. A rate is along that one way, and counts no time in any minimum but the start. A hop's end may fall further. A single hop may be undone, so these aren't the activation energies of diffusion. Climbing-image nudged elastic bands (NEBs) ran towards the likeliest neighbouring minima. A saddle was sought at each hump, and any that converged was relaxed down both sides, until saddles, or NEBs with no hump, joined the two ends, or a few rounds had run. The lowest hops found are given, with each sort of end in turn. Rates are from harmonic transition-state theory with quantum modes and no thermal expansion, times Skodje and Truhlar's tunnelling factor for a parabolic barrier. A prefactor is one saddle's rate divided by exp(−barrier/kT), so it includes the zero-point energy, which the barrier leaves out. Every method's rate has r²SCAN's prefactor, in which any other mode within 15 cm⁻¹ of zero counts as 15. The modes are the whole cell's, at the lower cutoff. Structures and charges are r²SCAN's. In, Ga and Zn count as bonded to O within 2.65, 2.35 and 2.5 Å, and to H within 2.45, 2.2 and 2.25. A bond to O is broken or made if it passes that by 0.15 Å on both sides. Coordinates are in Å from the O, the vacant site, the H or the middle of two H.", "film's_making": "The film is modelled by 8 cubic, periodic and stoichiometric cells of 162 atoms, with no surface and no hydrogen of their own. A learned potential cooled each from a melt, at 10 K/ps from 1,900 to 700 K, at no pressure. r²SCAN relaxed the cells to zero pressure, though a cube keeps a shear stress of about 1 GPa, and aged them: it put a vacancy (neutral, and +2) or a proton at each O, or a hydride beside each metal atom, relaxed, undid that and relaxed again, and kept any form that was over 0.04 eV lower with no O–O or metal–metal bond. A wider search can still find lower ones. A sputtered or ALD film isn't made so, and its structure may differ.", "known_errors": "At 34 sites r²SCAN's search was repeated with twice the effort and another seed. Of their 50 lowest barriers, 37 stayed within 0.05 eV. The rest moved by a median of 24%, and three several-fold, mostly as the defect began in another form. At the full cutoff and with opposite finite differences, 12 hops' r²SCAN prefactors moved by 0.08 of a decade (root mean square; 20%), but the harmonic approximation itself wasn't tested. Converged again in cells eight times as large, in r²SCAN at the lower cutoff, 61 barriers moved by 0.10 eV (root mean square; 12% of their mean), and most where the defect rearranges the film widely. Nine more had saddles whose filled level lay over r²SCAN's conduction edge or within 0.3 eV of it, and at least four of those ionised. Even with their electrons kept at the defect, the nine fell by 25% on average (17% in HSE06 at those structures), and two by over 75%. At the same structures, 31 r²SCAN barriers differed in VASP by 0.05 eV (root mean square; 6%). Against the RPA at the same structures, 36 barriers of defects with H were on average 12% lower in r²SCAN, and 7 to 8% in HSE06 and DD-PBE0, while HISS's scattered by 12%. For 24 of bare vacancies, the root mean square difference was 5% in HSE06 and DD-PBE0, 10% in r²SCAN and 14% in HISS.", "lab_check": "We found no measured barrier or rate that is known to be this defect's, so these values are unchecked. Models of films' anneals and transistors' drift that were built on like calculations have missed their tests against measurements.", "cell": {"atoms": "Ga36 Zn36 O90", "side_Å": 12.71, "film's_density_g/cm³": 5.17}, "site": "cell 3, site 78 (GaZn2), an O that was chosen at random, apart from its cell's others", "charges": [{"charge": "+1", "start": {"vacant_O_site_in_the_perfect_film": {"its_metals_(and_how_many_O_each_has)": "Ga at 1.79 Å (4 O), Zn at 1.90 Å (4 O), Zn at 1.95 Å (4 O)", "Bader_charge_e": -1.29, "electron's_potential_energy_over_the_mean_at_O_eV": 0.56}, "hydrogen_is": "H on metal", "hydrogen": [{"nearest_O_Å": 2.843, "its_metals": "Ga at 1.63 Å (3 O), Zn at 1.90 Å (3 O)", "Bader_charge_e": -0.44}]}, "search": "36 relaxations at neighbouring places, 29 NEBs and 38 saddles", "hops": [{"hop": "from H on metal to a hydroxyl", "saddles_on_the_way": 1, "H_moves_Å": [2.08], "film's_change": {"furthest_move": "Zn by 0.35 Å"}, "saddle": {"its_unstable_mode_moves_most": "H", "hydrogen": [{"nearest_O_Å": 1.427, "next_O_Å": 2.62, "between_those_O_Å": 2.99, "nearest_O's_metals": "Ga at 1.86 Å (4 O), Zn at 2.04 Å (4 O), Zn at 2.04 Å (4 O)", "its_metals": "Ga at 1.84 Å (3 O), Zn at 2.01 Å (3 O)", "Bader_charge_e": 0.02}], "atoms_within_3.5_Å_of_the_moving_H_xyz": "H 0.00 0.00 0.00; O 0.79 0.77 0.90; Ga -1.60 0.66 -0.62; Zn 0.19 -1.32 -1.50; Zn -0.59 0.39 2.34; O -0.76 2.20 -1.21; Zn 0.84 2.52 -0.15; O -1.99 1.37 1.25; Ga 2.53 0.16 1.13; O 1.25 0.08 -2.54; O -1.67 -1.24 2.35; O 1.26 -2.77 -0.87; Zn -2.56 -1.94 0.76; O 3.27 0.39 -0.51; O 2.50 -1.58 1.71", "imaginary_wavenumber_cm⁻¹": 1222}, "end": {"hydrogen_is": "a hydroxyl", "hydrogen": [{"nearest_O_Å": 0.981, "next_O_Å": 2.75, "between_those_O_Å": 3.02, "nearest_O's_metals": "Ga at 1.91 Å (4 O), Zn at 2.12 Å (4 O), Zn at 2.20 Å (4 O)", "Bader_charge_e": 0.54}], "trapped_electrons": {"of_the_highest_filled_level": "Ga with 3 O has 15% (and gains 0.83 e), Zn with 3 O has 10% (and gains 0.30 e), Zn with 3 O has 5% (and gains 0.14 e)", "closest_of_those_metals": "Ga–Zn at 2.65 Å, against 3.21 in the perfect film"}}, "end_over_the_start_eV": {"r²SCAN": 0.47, "HSE06": 0.45, "DD-PBE0": 0.52, "HISS": 0.65, "HSE06, relaxed": 0.44}, "barrier_eV": {"r²SCAN": 1.27, "HSE06": 1.34, "DD-PBE0": 1.43, "HISS": 1.59, "HSE06, relaxed": 1.34}, "barrier's_range_across_methods": {"eV": 0.33, "percent_of_their_mean": 23}, "zero-point_change_eV": -0.09, "rates": {"100 °C": {"prefactor_THz": 300.0, "log10_of_the_rate_per_second": {"r²SCAN": -2.6, "HSE06": -3.6, "DD-PBE0": -4.8, "HISS": -7.0, "HSE06, relaxed": -3.6}, "range_in_decades": 4.4, "H's_rate_over_D's": 3.4}, "250 °C": {"prefactor_THz": 100.0, "log10_of_the_rate_per_second": {"r²SCAN": 1.8, "HSE06": 1.1, "DD-PBE0": 0.2, "HISS": -1.3, "HSE06, relaxed": 1.1}, "range_in_decades": 3.1, "H's_rate_over_D's": 2.1}, "400 °C": {"prefactor_THz": 66.0, "log10_of_the_rate_per_second": {"r²SCAN": 4.3, "HSE06": 3.8, "DD-PBE0": 3.1, "HISS": 1.9, "HSE06, relaxed": 3.8}, "range_in_decades": 2.4, "H's_rate_over_D's": 1.7}}}, {"hop": "from H on metal to a hydroxyl", "saddles_on_the_way": 1, "H_moves_Å": [2.8], "film's_change": {"furthest_move": "Zn by 0.72 Å", "move_over_0.5_Å": "1 Zn", "bonds_broken": "1 Zn–O"}, "saddle": {"its_unstable_mode_moves_most": "H", "hydrogen": [{"nearest_O_Å": 1.498, "its_metals": "Zn at 1.77 Å (3 O), Ga at 1.84 Å (3 O)", "Bader_charge_e": -0.03}], "atoms_within_3.5_Å_of_the_moving_H_xyz": "H 0.00 0.00 0.00; O 1.16 0.13 -0.95; Zn -0.03 -1.77 0.05; Ga -1.50 0.67 0.83; O -0.69 2.25 0.33; O -0.43 -1.80 -1.87; Ga 0.89 -0.76 -2.56; Ga 2.66 1.19 -0.71; O 0.98 1.06 2.67; Zn 0.91 2.53 1.42; O 1.28 -2.92 0.70; O -3.19 0.67 0.06; O 3.27 0.39 1.02", "imaginary_wavenumber_cm⁻¹": 1202}, "end": {"hydrogen_is": "a hydroxyl", "hydrogen": [{"nearest_O_Å": 0.99, "next_O_Å": 1.82, "between_those_O_Å": 2.76, "nearest_O's_metals": "Ga at 1.91 Å (5 O), Ga at 1.93 Å (4 O)", "Bader_charge_e": 0.63}], "trapped_electrons": {"of_the_highest_filled_level": "Ga with 3 O has 13% (and gains 0.72 e), Zn with 2 O has 11% (and gains 0.39 e), Zn with 3 O has 6% (and gains 0.18 e)", "closest_of_those_metals": "Ga–Zn at 2.63 Å, against 3.21 in the perfect film"}}, "end_over_the_start_eV": {"r²SCAN": -0.13, "HSE06": -0.15, "DD-PBE0": -0.06, "HISS": 0.09, "HSE06, relaxed": -0.15}, "barrier_eV": {"r²SCAN": 1.56, "HSE06": 1.65, "DD-PBE0": 1.76, "HISS": 1.94, "HSE06, relaxed": 1.66}, "barrier's_range_across_methods": {"eV": 0.38, "percent_of_their_mean": 22}, "zero-point_change_eV": -0.1, "rates": {"100 °C": {"prefactor_THz": 910.0, "log10_of_the_rate_per_second": {"r²SCAN": -6.1, "HSE06": -7.4, "DD-PBE0": -8.8, "HISS": -11.2, "HSE06, relaxed": -7.4}, "range_in_decades": 5.1, "H's_rate_over_D's": 3.2}, "250 °C": {"prefactor_THz": 310.0, "log10_of_the_rate_per_second": {"r²SCAN": -0.5, "HSE06": -1.4, "DD-PBE0": -2.5, "HISS": -4.2, "HSE06, relaxed": -1.5}, "range_in_decades": 3.7, "H's_rate_over_D's": 2.0}, "400 °C": {"prefactor_THz": 210.0, "log10_of_the_rate_per_second": {"r²SCAN": 2.6, "HSE06": 1.9, "DD-PBE0": 1.1, "HISS": -0.2, "HSE06, relaxed": 1.9}, "range_in_decades": 2.8, "H's_rate_over_D's": 1.7}}}, {"hop": "H moves among the metals", "saddles_on_the_way": 2, "H_moves_Å": [3.16], "film's_change": {"furthest_move": "Ga by 1.45 Å", "move_over_0.5_Å": "2 Ga, 4 O and 2 Zn", "bonds_broken": "2 Ga–O and 1 Zn–O", "bonds_made": "4 Ga–O"}, "saddle": {"its_unstable_mode_moves_most": "H", "hydrogen": [{"nearest_O_Å": 2.719, "its_metals": "Zn at 1.58 Å (3 O)", "Bader_charge_e": -0.39}], "atoms_within_3.5_Å_of_the_moving_H_xyz": "H 0.00 0.00 0.00; Zn -0.40 1.42 0.57; O 1.44 -1.56 -1.70; O -2.36 0.32 1.34; Zn 0.73 -0.16 -2.65; Zn 1.56 -0.38 2.30; O 1.14 2.62 0.41; Zn -2.85 -0.66 -0.33; O 2.85 -0.08 0.83; Ga 2.70 1.72 0.32; O -1.89 2.75 0.44; Zn 3.03 -1.36 -0.67", "imaginary_wavenumber_cm⁻¹": 287}, "end": {"hydrogen_is": "H on metal", "hydrogen": [{"nearest_O_Å": 2.546, "its_metals": "Zn at 1.59 Å (3 O), Zn at 1.82 Å (4 O)", "Bader_charge_e": -0.41}]}, "end_over_the_start_eV": {"r²SCAN": 0.71, "HSE06": 0.72, "DD-PBE0": 0.66, "HISS": 0.68, "HSE06, relaxed": 0.72}, "barrier_eV": {"r²SCAN": 1.68, "HSE06": 1.69, "DD-PBE0": 1.66, "HISS": 1.75, "HSE06, relaxed": 1.69}, "barrier's_range_across_methods": {"eV": 0.09, "percent_of_their_mean": 5}, "zero-point_change_eV": 0.01, "rates": {"100 °C": {"prefactor_THz": 5.3, "log10_of_the_rate_per_second": {"r²SCAN": -9.9, "HSE06": -10.2, "DD-PBE0": -9.7, "HISS": -10.9, "HSE06, relaxed": -10.2}, "range_in_decades": 1.2, "H's_rate_over_D's": 1.5}, "250 °C": {"prefactor_THz": 5.7, "log10_of_the_rate_per_second": {"r²SCAN": -3.4, "HSE06": -3.6, "DD-PBE0": -3.2, "HISS": -4.1, "HSE06, relaxed": -3.6}, "range_in_decades": 0.8, "H's_rate_over_D's": 1.4}, "400 °C": {"prefactor_THz": 5.9, "log10_of_the_rate_per_second": {"r²SCAN": 0.2, "HSE06": 0.1, "DD-PBE0": 0.3, "HISS": -0.3, "HSE06, relaxed": 0.1}, "range_in_decades": 0.6, "H's_rate_over_D's": 1.3}}}]}], "note_on_the_runs": "A run of rough relaxations has up to four, with the time of all and the steps of the longest.", "run_times": ["rough r²SCAN relaxations of a search, in our DFT code, 9 runs (162 atoms): 341 to 1,532 s each on 4 vCPUs (AMD EPYC, Intel Xeon).", "rough r²SCAN bands, with their saddles and descents, in our DFT code, 29 runs (162 atoms): 171 to 5,686 s each on 4 vCPUs (AMD EPYC, Intel Xeon).", "r²SCAN saddle search and single point, in our DFT code, 3 runs (162 atoms): 272 to 386 s each on 8 vCPUs (Intel Xeon).", "single points in HSE06, DD-PBE0, HISS, with the search for lower states, in our DFT code, 6 runs (162 atoms): 42 to 80 s each on one H100.", "HSE06 saddle search and single point, in our DFT code, 3 runs (162 atoms): 25 to 31 s each on one H100.", "r²SCAN relaxation and single point, in our DFT code, 3 runs (162 atoms): 150 to 418 s each on 8 vCPUs (AMD EPYC, Intel Xeon).", "HSE06 relaxation and single point, in our DFT code, 3 runs (162 atoms): 21 to 28 s each on one H100.", "the whole cell's rough r²SCAN force constants, by finite differences, in our DFT code, 4 runs (162 atoms): 169 to 224 s each on one H100."]}